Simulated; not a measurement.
{"series": "Pairs of Al on a site of La with a defect on a site of O in hexagonal La2O3, at the charge +1", "what_changes": "the partner", "about": "These values are gathered from the members' own records, and the series may have further members that aren't given here. A pair of members is compared in the methods that have both. The methods disagree on it if two put it in opposite orders, each by more than any stated margin, and it's otherwise too close to tell if one is within that margin. Signs are counted likewise. A percentage is null where the mean size is within the margin. Agreement between methods doesn't show that they're right.", "quantities": [{"quantity": "the relaxation volume with the Fermi level tied to the conduction band's edge, in Å³", "methods_and_checks": ["Plane-wave PAW DFT, from supercells' stresses, with each method on its own lattice. Against measurements, and as a share of their mean size, HSE06 missed the volumes of 12 dopants in Si, Ge, GaAs and diamond by 20% on average, the pressure shifts of 16 levels in Si, Ge, GaAs and InP by 19%, and the traceless dipoles of 6 defects in Si and diamond by 26%, with every clear sign right. Most of those levels' shifts are largely the band's own. No other host was checked, and so no oxide or nitride."], "members": [{"member": "F on a site of O", "HSE06": -1.5, "DD-r²SCAN": -3.3, "r²SCAN": -3.3}, {"member": "a vacancy of O", "HSE06": -1.1, "DD-r²SCAN": -2.4, "r²SCAN": -2.7}], "agreement": {"margin": 0.7, "all methods": {"on_each_member's_sign": {"agree": 2, "disagree": 0}, "on_each_pair's_order": {"agree": 0, "disagree": 0, "too_close_to_tell": 1}}, "DD-r²SCAN against HSE06": {"on_each_member's_sign": {"agree": 2, "disagree": 0}, "on_each_pair's_order": {"agree": 0, "disagree": 0, "too_close_to_tell": 1}, "mean_difference": -1.55, "mean_absolute_difference_as_percent_of_the_mean_size": 119.2, "mean_absolute_difference_in_changes_between_members_as_percent_of_their_mean_size": null}, "r²SCAN against HSE06": {"on_each_member's_sign": {"agree": 2, "disagree": 0}, "on_each_pair's_order": {"agree": 0, "disagree": 0, "too_close_to_tell": 1}, "mean_difference": -1.7, "mean_absolute_difference_as_percent_of_the_mean_size": 130.8, "mean_absolute_difference_in_changes_between_members_as_percent_of_their_mean_size": null}}}]}